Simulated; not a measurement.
{"series": "Wet etching by H₃O⁺ (hydrolysis), with 4 further water molecules: SiF₃ bound to another Si through O", "what_changes": "the group that leaves", "about": "These values are gathered from the members' own records, and the series may have further members that aren't given here. A pair of members is compared in the methods that have both. The methods disagree on it if two put it in opposite orders, each by more than any stated margin, and it's otherwise too close to tell if one is within that margin. Signs are counted likewise. A percentage is null where the mean size is within the margin. Agreement between methods doesn't show that they're right.", "quantities": [{"quantity": "the free-energy barrier at 25 °C, in kJ/mol, as the largest rise from the separate reactants, their complex or an intermediate", "methods_and_checks": ["Each cluster is a free molecule, whose name gives the bond that breaks after a dash, or as atoms 1 and 2 of its SMILES, and one step's rate isn't a film's etch rate. The functionals' values are def2-TZVPD single points by PySCF 2.15.1, in SMD water unless another continuum is named, on B3LYP-D4's structures, which a learned potential proposed, and with B3LYP-D4's vibrations. Any CCSD(T) is Psi4 1.11's DLPNO, with MP2's correction to the basis limit and ωB97M-V's solvation. The separate reactants are the cluster alone, and the etchant with its waters, each at 1 mol/L but for water, which is pure. Every method's barrier is along the path whose top is the lowest found by ωB97M-V, though it may start from a minimum beside that path, and every method's highest free energy is on that same path, which needn't be the lowest by the other methods. These calculations missed their check against measurements. ωB97M-V's barriers are 13 kJ/mol (17%) off on average for molecules in water, and order 49 of 53 clearly different pairs rightly, but its differences are about as far off as the measured ones are large. Against films' etch rates it's 27 kJ/mol (30%) off for Si, Ge and their compounds, and 44 (54%) too low for metals' oxides. It orders only 24 of 35 clear pairs of films rightly, and wrongly makes nitride faster than silica in dilute HF, and Ge slower than Si in H₂O₂.", "H₃O⁺ has to stay beside the bond, and one of its own few waters attacks, so its barrier is probably higher than in a bath. ", "Water's own path also runs in such a bath, so a barrier above water's doesn't mean that this etchant slows the step."], "members": [{"member": "SiF₃–OSiH₃", "note": "Associative.", "PBE0-D3(BJ)": 53.9, "r²SCAN-D4": 45.5, "LC-ωPBE-D3(BJ)": 53.7, "CCSD(T)": 66.9, "ωB97M-V in C-PCM": 68.6}, {"member": "SiF₃–OSi(OH)₃", "note": "Associative.", "PBE0-D3(BJ)": 49.4, "r²SCAN-D4": 45.1, "LC-ωPBE-D3(BJ)": 50.7, "ωB97M-V in C-PCM": 67.9}]}, {"quantity": "the path's highest free energy above the separate reactants at 25 °C, in kJ/mol", "methods_and_checks": ["Each cluster is a free molecule, whose name gives the bond that breaks after a dash, or as atoms 1 and 2 of its SMILES, and one step's rate isn't a film's etch rate. The functionals' values are def2-TZVPD single points by PySCF 2.15.1, in SMD water unless another continuum is named, on B3LYP-D4's structures, which a learned potential proposed, and with B3LYP-D4's vibrations. Any CCSD(T) is Psi4 1.11's DLPNO, with MP2's correction to the basis limit and ωB97M-V's solvation. The separate reactants are the cluster alone, and the etchant with its waters, each at 1 mol/L but for water, which is pure. Every method's barrier is along the path whose top is the lowest found by ωB97M-V, though it may start from a minimum beside that path, and every method's highest free energy is on that same path, which needn't be the lowest by the other methods. These calculations missed their check against measurements. ωB97M-V's barriers are 13 kJ/mol (17%) off on average for molecules in water, and order 49 of 53 clearly different pairs rightly, but its differences are about as far off as the measured ones are large. Against films' etch rates it's 27 kJ/mol (30%) off for Si, Ge and their compounds, and 44 (54%) too low for metals' oxides. It orders only 24 of 35 clear pairs of films rightly, and wrongly makes nitride faster than silica in dilute HF, and Ge slower than Si in H₂O₂.", "H₃O⁺ has to stay beside the bond, and one of its own few waters attacks, so its barrier is probably higher than in a bath. ", "Water's own path also runs in such a bath, so a barrier above water's doesn't mean that this etchant slows the step."], "members": [{"member": "SiF₃–OSiH₃", "PBE0-D3(BJ)": 53.9, "r²SCAN-D4": 45.5, "LC-ωPBE-D3(BJ)": 53.7, "CCSD(T)": 66.9, "ωB97M-V in C-PCM": 68.6}, {"member": "SiF₃–OSi(OH)₃", "PBE0-D3(BJ)": 49.4, "r²SCAN-D4": 45.1, "LC-ωPBE-D3(BJ)": 50.7, "ωB97M-V in C-PCM": 67.9}]}]}